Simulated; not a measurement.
{"material": "Pnnm CrB₄(101) on R-3m KLaO₂(10-14)", "family": "metals on semiconductors and insulators", "design": {"substrate": "KLaO2", "film": "CrB4", "fit": 1}, "method": "One abrupt interface between two stoichiometric slabs in vacuum, at 0 K, with the film strained to the substrate. Indices are on the axes of each space group's standard setting. Each crystal was relaxed beforehand in r²SCAN+rVV10 in VASP. The learned potential PET-MAD ranked its faces and endings, and with D3 chose the arrangement, and but for magnetic metals and some other magnets set the film's thinning and inner displacements and each slab's far face, which DFT holds as they are. r²SCAN+rVV10 in our DFT code (PAW, 480 eV, dipole correction) relaxed up to 6 Å on each side of the interface, and the same atoms of each slab alone, for up to three pairs of endings. The values are those of the pair with the highest work of separation less the cost of its two cuts, which is the potential's less what the bare slabs gain in DFT. Band edges are those of the unstrained bulk crystals in HSE06, plus any spin–orbit shift from r²SCAN in VASP, lined up by the atoms' potentials in each slab's middle, and followed to the interface along any field there.", "check_against_measurements": {"summary": "The barriers were compared with published measurements on 249 pairs, whatever face was measured and with a pair's two barriers related by its measured gap, and were 0.45 eV off for electrons and 0.53 for holes (root mean square), with the largest misses on wide gaps. Their differences between two substrates under one metal beat predicting none, though for electrons only narrowly without the gaps of over 5 eV, but those between two metals on one substrate didn't: they were 0.44 eV off against 0.38, though 70% of those measured at 0.2 eV or more had the right sign. The works were compared with those of 62 pairs, mostly from liquid drops on ceramics or glass and then raised by 28% (the median by which the solid metals' calculated surface energies exceed their liquids' measured surface tensions), and were 0.76 J/m² too high on average, most of all on nitrides, SiC and diamond, and their differences were worse than predicting none (1.04 against 0.54 J/m²). The dipole is unchecked. Where two metals' barriers were calculated to differ by 0.65 eV or more, the measured difference was typically a third of that, so a ranking of metals is the calculation's, and may not hold in real contacts. The 25 electron barriers that were calculated at 0.6 eV or less, with 1.5 eV or more for holes, were 0.5 eV too low on average. About a fifth of the library was added after this comparison: most of its magnets, ordered alloys and semimetals, every crystal of over 24 atoms, and those with Pr, Nd or a noble gas. Eleven electron barriers with those metals, seven of them Cr's, were then 0.77 eV off, or 0.43 without Cr on BN, which was 2.2 eV too low. Three more were stopped unfinished.", "properties": {"electron barrier": {"bar": "missed, with an error in a change of substrate of 0.63 eV, against a bar of 0.40 and 1.31 for predicting no change", "least_change_taken_as_resolved": "0.65 eV"}, "hole barrier": {"bar": "missed, with an error in a change of substrate of 0.80 eV, against a bar of 0.40 and 1.71 for predicting no change", "least_change_taken_as_resolved": "0.8 eV"}}, "failed": {"a barrier's change between two metals on one substrate": "an error of 0.44 eV, against a bar of 0.40 and 0.38 for predicting no change", "work of separation": "an error in a change of 1.04 J/m², against a bar of 0.45 and 0.54 for predicting no change"}}, "known_limit": "Against measurements of liquid metals on crystals with a gap, this method's works of separation did worse than predicting no change. They are those of ideal, clean faces, and can be many times the measured ones, above all on diamond, SiC and nitrides. Our DFT code often warns that a k-mesh, which is shifted off Γ, lacks the crystal's symmetry. For 107 bulk crystals with that warning, the HSE06 gaps were within 0.1 eV of VASP's. Its effect on the slabs is untested.", "warnings": ["Nothing tests how far the two crystals would react in time, or whether this interface could be grown. Other faces, endings or oxygen contents can give very different values."], "caution": "Some of these results are doubtful; see the notes after them.", "substrate": {"formula": "KLaO2", "space_group": "R-3m", "lattice_lengths_A": [3.703, 3.703, 18.497], "face": "(10-14)", "cells_in_the_ending": 1, "outer_planes_before_relaxing": "KLaO, O at 0.4 Å, KLaO at 2.8 Å", "on_the_relaxed_bare_face": "each element's outermost atom lies at a depth of 0.0 Å for K, 0.1 Å for O and 0.1 Å for La", "hse06_gap_eV": 5.13, "r2scan_rvv10_gap_without_spin_orbit_coupling_eV": 4.18, "spin_orbit_coupling_included": true, "bare_ionisation_energy_eV": 4.73, "bare_electron_affinity_eV": -0.4}, "film": {"formula": "CrB4", "space_group": "Pnnm", "lattice_lengths_A": [4.706, 5.452, 2.845], "face": "(101)", "cells_in_the_ending": 1, "outer_planes_before_relaxing": "B₄, Cr₂ at 0.5 Å, B₄ at 1.0 Å, B₄ at 2.5 Å", "on_the_relaxed_bare_face": "each element's outermost atom lies at a depth of 0.0 Å for B and 0.6 Å for Cr", "note": "The lattice lengths are the unstrained crystal's, and the bare levels the strained film's.", "bare_work_function_eV": 5.37}, "fit": "2 cells of CrB₄(101) on 2 of KLaO₂(10-14), with [11-1] along [1-210], in 55.6 Å² and 156 atoms; the film is strained by −3.0% and −4.5% in the plane and +1.5% along its normal", "values": {"electron_barrier_eV": 2.37, "hole_barrier_eV": 2.76, "work_of_separation_J_per_m2": 1.12, "shortest_distance_across_A": 1.41, "interface_dipole_eV": 3.4}, "standard_errors": {}, "definitions": {"electron_barrier_eV": "The substrate's conduction edge less the Fermi level.", "hole_barrier_eV": "The Fermi level less the substrate's valence edge.", "work_of_separation_J_per_m2": "The energy to part the interface into two relaxed slabs, with the film still strained.", "shortest_distance_across_A": "The shortest distance between an atom of the substrate and one of the film.", "interface_dipole_eV": "How far joining raises the film's levels against the substrate's, from where a common vacuum level puts them."}, "search": ["the learned potential PET-MAD, with D3's dispersion, relaxed 32 placings, and has a work of separation of 1.33 J/m² for this one", "KLaO₂ ends, before relaxing and in one cell of its face, in KLaO, O at 0.4 Å, KLaO at 2.8 Å", "CrB₄ ends, before relaxing and in one cell of its face, in B₄, Cr₂ at 0.5 Å, B₄ at 1.0 Å, B₄ at 2.5 Å"], "other_endings": [], "bonding": "shortest distance across 1.41 Å (B–O, the film's atom first); contacts within 1.17 times their covalent radii and 0.7 Å of both atoms' shortest: B–O 1.8 per nm² at 1.41 Å, B–K 3.6 per nm² at 2.90–3.07 Å, B–La 3.6 per nm² at 2.93–3.11 Å, Cr–K 1.8 per nm² at 3.59 Å, Cr–La 1.8 per nm² at 3.76 Å", "structure": {"cell_A": [[7.407, 0.0, 0.0], [0.0, 7.503, 0.0], [0.0, 0.0, 43.2]], "symbols": "O K La O O K La O O K La O O K La O O K La O O K La O O K La O O K La O O K La O O K La O O K La O O K La O O K La O O K La O B B B B Cr Cr B B B B B B B B Cr Cr B B B B B B B B Cr Cr B B B B B B B B Cr Cr B B B B B B B B Cr Cr B B B B B B B B Cr Cr B B B B B B B B Cr Cr B B B B B B B B Cr Cr B B B B B B B B Cr Cr B B B B B B B B Cr Cr B B B B", "substrate_atoms": 56, "positions_from_the_learned_potential_A": [[1.85, 6.31, 6.95], [3.71, 4.12, 6.86], [3.7, 0.26, 7.02], [1.85, 1.93, 7.2], [0.0, 0.55, 9.35], [1.85, 5.88, 9.62], [1.85, 2.17, 9.56], [3.7, 3.74, 9.8], [1.85, 2.35, 12.03], [3.7, 0.19, 12.23], [3.7, 3.94, 12.23], [1.85, 5.54, 12.42], [0.0, 4.18, 14.67], [1.85, 2.02, 14.86], [1.85, 5.77, 14.86], [3.7, 7.37, 15.06], [1.85, 6.01, 17.3], [3.7, 3.85, 17.5], [3.7, 0.1, 17.5], [1.85, 1.69, 17.69], [7.4, 0.28, 19.92], [1.85, 5.64, 20.05], [1.86, 1.9, 20.19], [3.69, 3.49, 20.45], [1.89, 2.16, 22.49], [7.28, 0.01, 23.06], [7.31, 3.59, 22.84], [1.75, 4.74, 24.1], [5.55, 6.31, 6.95], [0.0, 4.12, 6.86], [7.41, 0.26, 7.02], [5.55, 1.93, 7.2], [3.71, 0.55, 9.35], [5.56, 5.88, 9.62], [5.55, 2.17, 9.56], [7.41, 3.74, 9.8], [5.55, 2.35, 12.03], [7.41, 0.19, 12.23], [7.41, 3.94, 12.23], [5.55, 5.54, 12.42], [3.7, 4.18, 14.67], [5.55, 2.02, 14.86], [5.55, 5.77, 14.86], [7.41, 7.37, 15.06], [5.55, 6.01, 17.3], [7.41, 3.85, 17.5], [7.41, 0.1, 17.5], [5.55, 1.69, 17.69], [3.72, 0.27, 19.92], [5.56, 5.61, 20.12], [5.55, 1.9, 20.12], [0.02, 3.5, 20.4], [5.56, 2.04, 22.48], [3.83, 7.48, 22.93], [3.81, 3.58, 22.96], [5.56, 5.06, 22.63], [6.35, 5.74, 36.34], [3.96, 4.42, 36.34], [0.25, 4.8, 36.14], [6.74, 1.98, 36.12], [5.81, 0.1, 35.78], [5.8, 3.87, 35.78], [3.9, 2.91, 35.57], [4.86, 5.68, 35.57], [5.24, 1.94, 35.36], [0.2, 3.29, 35.36], [5.36, 4.79, 34.01], [3.02, 3.42, 34.01], [6.72, 3.81, 33.81], [5.76, 1.04, 33.81], [1.12, 2.87, 33.4], [4.82, 2.87, 33.39], [6.63, 5.68, 33.02], [3.89, 4.69, 33.02], [0.57, 4.69, 32.83], [6.62, 2.3, 32.83], [4.36, 3.78, 31.55], [5.73, 6.16, 31.55], [5.72, 2.81, 31.35], [1.07, 3.78, 31.35], [0.12, 1.86, 30.96], [3.82, 1.86, 30.96], [5.63, 4.65, 30.57], [2.87, 3.68, 30.57], [6.99, 3.68, 30.37], [5.62, 1.31, 30.37], [3.37, 2.78, 29.08], [4.73, 5.16, 29.09], [4.72, 1.79, 28.89], [0.07, 2.78, 28.87], [6.52, 0.84, 28.53], [6.54, 4.59, 28.52], [4.63, 3.65, 28.11], [5.59, 6.42, 28.11], [5.98, 2.67, 27.91], [0.95, 4.06, 27.85], [6.12, 5.51, 26.57], [3.73, 4.17, 26.6], [0.05, 4.55, 26.36], [6.47, 1.76, 26.39], [5.54, 7.34, 26.13], [5.54, 3.6, 26.1], [3.68, 2.66, 25.76], [4.62, 5.44, 25.77], [4.99, 1.7, 25.56], [7.35, 3.01, 25.58], [2.65, 1.99, 36.34], [0.25, 0.66, 36.34], [3.95, 1.04, 36.14], [3.04, 5.73, 36.12], [2.1, 3.85, 35.78], [2.09, 0.11, 35.78], [0.2, 6.66, 35.57], [1.16, 1.93, 35.57], [1.54, 5.69, 35.36], [3.9, 7.04, 35.36], [1.66, 1.04, 34.01], [6.72, 7.17, 34.01], [3.02, 0.06, 33.81], [2.06, 4.79, 33.81], [4.82, 6.62, 33.4], [1.12, 6.62, 33.39], [2.92, 1.93, 33.02], [0.18, 0.94, 33.02], [4.27, 0.94, 32.83], [2.92, 6.06, 32.83], [0.66, 0.03, 31.55], [2.03, 2.41, 31.55], [2.02, 6.56, 31.35], [4.77, 0.03, 31.35], [3.82, 5.61, 30.96], [0.12, 5.61, 30.96], [1.92, 0.9, 30.57], [6.58, 7.44, 30.57], [3.29, 7.43, 30.37], [1.92, 5.06, 30.37], [7.08, 6.53, 29.09], [1.02, 1.41, 29.08], [1.02, 5.54, 28.9], [3.76, 6.53, 28.9], [2.83, 4.6, 28.53], [2.82, 0.85, 28.52], [0.92, 7.4, 28.11], [1.88, 2.68, 28.09], [2.27, 6.42, 27.91], [4.62, 0.29, 27.9], [2.39, 1.79, 26.57], [0.03, 0.39, 26.59], [3.73, 0.79, 26.37], [2.75, 5.52, 26.46], [1.85, 3.6, 25.97], [1.84, 7.36, 26.13], [0.0, 6.38, 25.79], [0.89, 1.69, 25.76], [1.38, 5.5, 25.24], [3.67, 6.75, 25.62]], "relaxed_positions_A": [[1.85, 6.31, 6.95], [3.71, 4.12, 6.86], [3.7, 0.26, 7.02], [1.85, 1.93, 7.2], [0.0, 0.55, 9.35], [1.85, 5.88, 9.62], [1.85, 2.17, 9.56], [3.7, 3.74, 9.8], [1.85, 2.35, 12.03], [3.7, 0.19, 12.23], [3.7, 3.94, 12.23], [1.85, 5.54, 12.42], [0.0, 4.18, 14.67], [1.85, 2.02, 14.86], [1.85, 5.77, 14.86], [3.7, 7.37, 15.06], [1.85, 6.01, 17.3], [3.7, 3.85, 17.5], [3.7, 0.1, 17.5], [1.85, 1.69, 17.69], [7.39, 0.31, 19.94], [1.85, 5.66, 20.04], [1.85, 1.92, 20.17], [3.68, 3.53, 20.45], [1.86, 2.17, 22.47], [7.23, 0.05, 23.06], [7.31, 3.64, 22.82], [1.78, 4.74, 24.19], [5.55, 6.31, 6.95], [0.0, 4.12, 6.86], [7.41, 0.26, 7.02], [5.55, 1.93, 7.2], [3.71, 0.55, 9.35], [5.56, 5.88, 9.62], [5.55, 2.17, 9.56], [7.41, 3.74, 9.8], [5.55, 2.35, 12.03], [7.41, 0.19, 12.23], [7.41, 3.94, 12.23], [5.55, 5.54, 12.42], [3.7, 4.18, 14.67], [5.55, 2.02, 14.86], [5.55, 5.77, 14.86], [7.41, 7.37, 15.06], [5.55, 6.01, 17.3], [7.41, 3.85, 17.5], [7.41, 0.1, 17.5], [5.55, 1.69, 17.69], [3.71, 0.31, 19.94], [5.54, 5.65, 20.13], [5.55, 1.93, 20.11], [0.02, 3.54, 20.41], [5.55, 2.1, 22.49], [3.81, 7.51, 22.86], [3.78, 3.61, 22.91], [5.54, 5.11, 22.66], [6.37, 5.73, 36.43], [3.97, 4.41, 36.43], [0.27, 4.79, 36.22], [6.76, 1.98, 36.21], [5.82, 0.1, 35.87], [5.81, 3.86, 35.86], [3.92, 2.91, 35.66], [4.88, 5.67, 35.65], [5.26, 1.93, 35.44], [0.22, 3.28, 35.45], [5.38, 4.79, 34.09], [3.03, 3.41, 34.1], [6.74, 3.81, 33.89], [5.78, 1.04, 33.9], [1.14, 2.86, 33.48], [4.84, 2.86, 33.48], [6.64, 5.67, 33.11], [3.9, 4.69, 33.11], [0.58, 4.68, 32.92], [6.64, 2.3, 32.92], [4.38, 3.78, 31.63], [5.75, 6.15, 31.64], [5.74, 2.8, 31.44], [1.08, 3.77, 31.43], [0.14, 1.85, 31.04], [3.84, 1.85, 31.04], [5.64, 4.65, 30.65], [2.89, 3.68, 30.65], [7.01, 3.67, 30.45], [5.64, 1.3, 30.45], [3.39, 2.78, 29.16], [4.75, 5.15, 29.17], [4.74, 1.8, 28.98], [0.09, 2.77, 28.96], [6.54, 0.84, 28.61], [6.55, 4.59, 28.59], [4.65, 3.63, 28.21], [5.59, 6.42, 28.2], [6.0, 2.66, 28.01], [0.95, 4.05, 27.96], [6.13, 5.51, 26.62], [3.75, 4.16, 26.65], [0.06, 4.56, 26.41], [6.49, 1.74, 26.48], [5.54, 7.32, 26.22], [5.55, 3.57, 26.23], [3.72, 2.62, 25.86], [4.61, 5.46, 25.88], [5.02, 1.69, 25.6], [7.37, 3.02, 25.69], [2.67, 1.98, 36.43], [0.27, 0.66, 36.43], [3.97, 1.04, 36.22], [3.05, 5.73, 36.21], [2.12, 3.85, 35.87], [2.11, 0.11, 35.86], [0.21, 6.66, 35.66], [1.17, 1.92, 35.65], [1.56, 5.68, 35.44], [3.92, 7.04, 35.45], [1.68, 1.04, 34.09], [6.74, 7.16, 34.1], [3.03, 0.05, 33.89], [2.08, 4.79, 33.9], [4.84, 6.62, 33.48], [1.14, 6.62, 33.48], [2.94, 1.92, 33.11], [0.2, 0.94, 33.11], [4.29, 0.93, 32.92], [2.94, 6.05, 32.92], [0.67, 0.03, 31.63], [2.04, 2.4, 31.64], [2.04, 6.56, 31.44], [4.79, 0.02, 31.43], [3.84, 5.6, 31.04], [0.14, 5.6, 31.04], [1.94, 0.9, 30.65], [6.59, 7.43, 30.65], [3.3, 7.43, 30.45], [1.93, 5.05, 30.45], [7.09, 6.52, 29.17], [1.04, 1.4, 29.16], [1.03, 5.55, 28.98], [3.79, 6.52, 28.99], [2.84, 4.59, 28.6], [2.84, 0.84, 28.61], [0.94, 7.38, 28.21], [1.9, 2.67, 28.19], [2.29, 6.42, 28.01], [4.64, 0.3, 27.99], [2.42, 1.77, 26.64], [0.04, 0.37, 26.66], [3.74, 0.79, 26.45], [2.77, 5.52, 26.55], [1.86, 3.59, 26.08], [1.85, 7.35, 26.23], [0.04, 6.36, 25.87], [0.88, 1.7, 25.9], [1.4, 5.49, 25.33], [3.66, 6.76, 25.66]], "largest_force_eV_per_A": 0.035}, "notes_on_the_results": {"warnings": ["The joined cell has rearranged, moving an atom of O in KLaO₂ by 1.4 Å, and another search could end elsewhere."]}, "run_times": ["structure search with the learned potential PET-MAD and D3 (156 atoms): 257 s on 16 vCPUs (AMD EPYC).", "r²SCAN+rVV10 potentials and edges of a bulk crystal in our DFT code (4 atoms): 4 s on 16 vCPUs (AMD EPYC).", "HSE06 band edges of a bulk crystal in our DFT code (4 atoms): 6 s on 16 vCPUs (AMD EPYC).", "r²SCAN+rVV10 relaxation of a slab in our DFT code, 3 runs (56 to 156 atoms): 39 to 332 s each on 16 vCPUs (Intel Xeon).", "r²SCAN+rVV10 single point of a slab in our DFT code, 3 runs (56 to 156 atoms): 44 to 131 s each on 16 vCPUs (Intel Xeon)."]}